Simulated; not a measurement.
{"material": "P-4m2 CdZnTe₂(100) [zincblende (110)] on F-43m ZnSe(110)", "family": "junctions of semiconductors and insulators", "design": {"substrate": "ZnSe", "film": "CdZnTe2", "fit": 1}, "method": "One abrupt interface between two stoichiometric slabs in vacuum, at 0 K, with the film strained to the substrate. Indices are on the axes of each space group's standard setting. Each crystal was relaxed beforehand in r²SCAN+rVV10 in VASP. The learned potential PET-MAD ranked its faces and endings, and with D3 chose the arrangement, and but for magnetic metals and some other magnets set the film's thinning and inner displacements and each slab's far face, which DFT holds as they are. r²SCAN+rVV10 in our DFT code (PAW, 480 eV, dipole correction) relaxed up to 6 Å on each side of the interface, and the same atoms of each slab alone, for up to three pairs of endings. The values are those of the pair with the highest work of separation less the cost of its two cuts, which is the potential's less what the bare slabs gain in DFT. Band edges are those of the unstrained bulk crystals in HSE06, plus any spin–orbit shift from r²SCAN in VASP, lined up by the atoms' potentials in each slab's middle, and followed to the interface along any field there.", "check_against_measurements": {"summary": "The valence offsets were compared with published measurements on 103 pairs, whatever face was measured, and the conduction offsets on 40, many of them derived from measured gaps. They were 0.91 and 0.93 eV off (root mean square). Half of the valence offsets were within 0.38 eV, but 19 missed by over 1 eV, and the worst by 3.9 eV. Sorted afterwards, those with a face that is said to be made neutral by a partly filled plane, or with a warning of a field, did no better than predicting no change, and those with a gap of over 6 eV were about 1.2 eV off. The work and the dipole are unchecked. About a fifth of the library was added after this comparison: most of its magnets, ordered alloys and semimetals, every crystal of over 24 atoms, and those with Pr, Nd or a noble gas.", "properties": {"valence offset": {"bar": "missed, with a mean error in a change of 0.92 eV, against a bar of 0.35 and 1.76 for predicting no change", "least_change_taken_as_resolved": "0.95 eV"}, "conduction offset": {"bar": "missed, with a mean error in a change of 0.70 eV, against a bar of 0.35 and 1.42 for predicting no change", "least_change_taken_as_resolved": "0.95 eV"}}}, "known_limit": "Our DFT code often warns that a k-mesh, which is shifted off Γ, lacks the crystal's symmetry. For 107 bulk crystals with that warning, the HSE06 gaps were within 0.1 eV of VASP's. Its effect on the slabs is untested.", "warnings": ["Under this face, CdZnTe₂'s ordered cell has planes with unlike shares of Cd and Zn, where a random alloy's are alike. So its bare levels and the values belong to this ordering and ending, and needn't be the alloy's.", "CdZnTe₂ is a small ordered cell, which stands for a crystal whose mixed atoms are usually disordered. Its gap and band edges may differ from a random one's by a few tenths of an eV.", "Nothing tests how far the two crystals would react in time, or whether this interface could be grown. Other faces, endings or oxygen contents can give very different values."], "substrate": {"formula": "ZnSe", "space_group": "F-43m", "lattice_lengths_A": [5.645, 5.645, 5.645], "face": "(110)", "cells_in_the_ending": 1, "outer_planes_before_relaxing": "ZnSe, ZnSe at 2.0 Å", "on_the_relaxed_bare_face": "each element's outermost atom lies at a depth of 0.0 Å for Se and 0.6 Å for Zn", "hse06_gap_eV": 2.34, "r2scan_rvv10_gap_without_spin_orbit_coupling_eV": 1.87, "spin_orbit_coupling_included": true, "bare_ionisation_energy_eV": 6.18, "bare_electron_affinity_eV": 3.84}, "film": {"formula": "CdZnTe2", "space_group": "P-4m2", "lattice_lengths_A": [4.431, 4.431, 6.381], "face": "(100)", "cells_in_the_ending": 1, "outer_planes_before_relaxing": "CdTe, ZnTe at 2.2 Å", "on_the_relaxed_bare_face": "each element's outermost atom lies at a depth of 0.0 Å for Te, 0.7 Å for Cd and 2.2 Å for Zn", "note": "The lattice lengths are the unstrained crystal's, and the bare levels the strained film's.", "hse06_gap_eV": 1.53, "r2scan_rvv10_gap_without_spin_orbit_coupling_eV": 1.36, "spin_orbit_coupling_included": true, "bare_ionisation_energy_eV": 5.33, "bare_electron_affinity_eV": 3.8}, "fit": "3 cells of CdZnTe₂(100) on 4 of ZnSe(110), with [011] along [1-10], in 90.1 Å² and 140 atoms; the film is strained by +4.0% and +2.1% in the plane and −1.9% along its normal", "values": {"valence_offset_eV": 0.64, "conduction_offset_eV": -0.18, "work_of_separation_J_per_m2": 0.17, "shortest_distance_across_A": 2.73, "interface_dipole_eV": -0.21, "alignment": "straddling (type I), with the lower conduction edge in CdZnTe₂ and the higher valence edge in CdZnTe₂"}, "standard_errors": {"work_of_separation_J_per_m2": 0.01, "valence_offset_eV": 0.05, "conduction_offset_eV": 0.05, "interface_dipole_eV": 0.02, "shortest_distance_across_A": 0.12}, "definitions": {"valence_offset_eV": "The film's valence edge less the substrate's.", "conduction_offset_eV": "The film's conduction edge less the substrate's.", "work_of_separation_J_per_m2": "The energy to part the interface into two relaxed slabs, with the film still strained.", "shortest_distance_across_A": "The shortest distance between an atom of the substrate and one of the film.", "interface_dipole_eV": "How far joining raises the film's levels against the substrate's, from where a common vacuum level puts them.", "standard_errors": "Rough allowances for tied endings, a field in a slab, charge in r²SCAN's bands or a semimetal's gap on the k-mesh. They aren't statistical, and leave out the method's own error."}, "search": ["the learned potential PET-MAD, with D3's dispersion, relaxed 32 placings of 2 pairs of endings, and has a work of separation of 0.19 J/m² for this one", "ZnSe ends, before relaxing and in one cell of its face, in ZnSe, ZnSe at 2.0 Å", "CdZnTe₂ ends, before relaxing and in one cell of its face, in CdTe, ZnTe at 2.2 Å", "CdZnTe₂'s indices are on its ordered cell's axes, and its (100) is the (110) face of its parent zincblende"], "other_endings": ["in the same DFT with CdZnTe₂ ending in ZnTe, CdTe at 2.2 Å, which ranks 0.03 J/m² behind: valence offset +0.55 eV, conduction offset −0.27 eV, dipole −0.18 eV and work of separation 0.14 J/m², with a bare ionisation energy of 5.45 eV for CdZnTe₂ and Zn–Se nearest across (its joined cell's furthest atom, of Zn, moved 0.95 Å)", "another pair of endings ties with the first, in this ranking or in the potential's alone, so its values could have come first"], "bonding": "shortest distance across 2.73 Å (Te–Zn, the film's atom first); contacts within 1.17 times their covalent radii and 0.7 Å of both atoms' shortest: Te–Zn 2.2 per nm² at 2.73–2.75 Å, Cd–Se 2.2 per nm² at 2.86–2.88 Å", "structure": {"cell_A": [[7.983, 0.0, 0.0], [0.0, 11.289, 0.0], [0.0, 0.0, 53.76]], "symbols": "Zn Se Zn Se Zn Se Zn Se Zn Se Zn Se Zn Se Zn Se Zn Se Zn Se Zn Se Zn Se Zn Se Zn Se Zn Se Zn Se Zn Se Zn Se Zn Se Zn Se Zn Se Zn Se Zn Se Zn Se Zn Se Zn Se Zn Se Zn Se Zn Se Zn Se Zn Se Zn Se Zn Se Zn Se Zn Se Zn Se Zn Se Zn Se Zn Se Zn Se Zn Te Cd Te Zn Te Cd Te Zn Te Cd Te Zn Te Cd Te Zn Te Cd Te Zn Te Cd Te Zn Te Cd Te Zn Te Cd Te Zn Te Cd Te Zn Te Cd Te Zn Te Cd Te Zn Te Cd Te Zn Te Cd Te Zn Te Cd Te Zn Te Cd Te", "substrate_atoms": 80, "positions_from_the_learned_potential_A": [[1.99, 3.24, 7.33], [3.99, 4.36, 6.69], [0.0, 11.28, 8.76], [2.0, 1.41, 8.86], [2.0, 2.83, 10.86], [0.0, 4.25, 10.82], [0.0, 0.0, 12.83], [2.0, 1.41, 12.83], [2.0, 2.82, 14.83], [0.0, 4.23, 14.83], [0.0, 0.0, 16.82], [2.0, 1.41, 16.82], [2.0, 2.82, 18.82], [0.0, 4.23, 18.82], [0.02, 0.01, 20.78], [1.99, 1.46, 20.88], [1.91, 2.88, 22.91], [7.94, 4.32, 22.99], [7.98, 0.29, 24.24], [1.86, 1.56, 25.0], [1.99, 8.88, 7.33], [3.99, 10.0, 6.69], [0.0, 5.63, 8.76], [2.0, 7.05, 8.86], [2.0, 8.48, 10.86], [0.0, 9.9, 10.82], [0.0, 5.64, 12.83], [2.0, 7.06, 12.83], [2.0, 8.47, 14.83], [0.0, 9.88, 14.83], [0.0, 5.64, 16.82], [2.0, 7.06, 16.82], [2.0, 8.47, 18.82], [0.0, 9.88, 18.82], [7.95, 5.6, 20.87], [1.98, 6.99, 20.74], [2.1, 8.47, 22.63], [0.05, 9.78, 22.71], [0.08, 5.97, 24.94], [2.18, 7.19, 24.66], [5.98, 3.24, 7.33], [7.98, 4.36, 6.69], [3.99, 11.28, 8.76], [5.99, 1.41, 8.86], [5.99, 2.83, 10.86], [3.99, 4.25, 10.82], [3.99, 0.0, 12.83], [5.99, 1.41, 12.83], [5.99, 2.82, 14.83], [3.99, 4.23, 14.83], [3.99, 0.0, 16.82], [5.99, 1.41, 16.82], [5.99, 2.82, 18.82], [3.99, 4.23, 18.82], [4.0, 0.04, 20.8], [6.02, 1.42, 20.78], [6.03, 2.78, 22.8], [4.01, 4.15, 22.76], [3.79, 11.27, 24.84], [5.89, 1.23, 24.63], [5.98, 8.88, 7.33], [7.98, 10.0, 6.69], [3.99, 5.63, 8.76], [5.99, 7.05, 8.86], [5.99, 8.48, 10.86], [3.99, 9.9, 10.82], [3.99, 5.64, 12.83], [5.99, 7.06, 12.83], [5.99, 8.47, 14.83], [3.99, 9.88, 14.83], [3.99, 5.64, 16.82], [5.99, 7.06, 16.82], [5.99, 8.47, 18.82], [3.99, 9.88, 18.82], [4.01, 5.63, 20.79], [5.98, 7.07, 20.86], [5.97, 8.46, 22.91], [4.0, 9.93, 22.8], [4.17, 5.99, 24.21], [5.99, 7.23, 25.03], [1.9, 11.09, 46.32], [7.67, 9.83, 47.07], [6.29, 10.8, 44.8], [3.58, 9.91, 44.68], [2.27, 10.82, 42.55], [7.74, 9.78, 42.55], [6.25, 10.82, 40.38], [3.53, 9.92, 40.38], [2.27, 10.82, 38.21], [7.74, 9.78, 38.21], [6.25, 10.82, 36.04], [3.53, 9.92, 36.03], [2.27, 10.82, 33.86], [7.74, 9.78, 33.86], [6.31, 10.77, 31.65], [3.56, 9.93, 31.68], [2.32, 10.85, 29.5], [7.83, 9.7, 29.43], [6.03, 11.25, 27.98], [3.61, 10.04, 27.27], [4.57, 3.56, 46.32], [2.35, 2.31, 47.07], [0.97, 3.28, 44.8], [6.24, 2.38, 44.68], [4.93, 3.3, 42.55], [2.42, 2.25, 42.55], [0.93, 3.3, 40.38], [6.19, 2.4, 40.38], [4.93, 3.3, 38.21], [2.42, 2.25, 38.21], [0.93, 3.3, 36.04], [6.19, 2.4, 36.03], [4.93, 3.3, 33.86], [2.42, 2.25, 33.86], [0.94, 3.3, 31.68], [6.23, 2.36, 31.79], [5.0, 3.44, 29.73], [2.5, 2.22, 29.57], [0.89, 2.85, 27.38], [6.09, 2.67, 27.55], [7.23, 7.32, 46.32], [5.01, 6.07, 47.07], [3.63, 7.04, 44.8], [0.91, 6.14, 44.68], [7.59, 7.06, 42.55], [5.08, 6.01, 42.55], [3.59, 7.06, 40.38], [0.87, 6.16, 40.38], [7.59, 7.06, 38.21], [5.08, 6.01, 38.21], [3.59, 7.06, 36.04], [0.87, 6.16, 36.03], [7.59, 7.06, 33.86], [5.08, 6.01, 33.86], [3.57, 7.07, 31.7], [0.84, 6.17, 31.69], [7.48, 6.94, 29.5], [4.95, 6.13, 29.42], [3.24, 7.23, 27.34], [0.83, 5.73, 27.55]], "relaxed_positions_A": [[1.99, 3.24, 7.33], [3.99, 4.36, 6.69], [0.0, 11.28, 8.76], [2.0, 1.41, 8.86], [2.0, 2.83, 10.86], [0.0, 4.25, 10.82], [0.0, 0.0, 12.83], [2.0, 1.41, 12.83], [2.0, 2.82, 14.83], [0.0, 4.23, 14.83], [0.0, 0.0, 16.82], [2.0, 1.41, 16.82], [2.0, 2.82, 18.82], [0.0, 4.23, 18.82], [0.02, 0.01, 20.78], [1.99, 1.46, 20.88], [1.91, 2.88, 22.92], [7.94, 4.33, 23.0], [7.99, 0.28, 24.25], [1.87, 1.55, 25.01], [1.99, 8.88, 7.33], [3.99, 10.0, 6.69], [0.0, 5.63, 8.76], [2.0, 7.05, 8.86], [2.0, 8.48, 10.86], [0.0, 9.9, 10.82], [0.0, 5.64, 12.83], [2.0, 7.06, 12.83], [2.0, 8.47, 14.83], [0.0, 9.88, 14.83], [0.0, 5.64, 16.82], [2.0, 7.06, 16.82], [2.0, 8.47, 18.82], [0.0, 9.88, 18.82], [7.94, 5.6, 20.88], [1.98, 6.98, 20.74], [2.1, 8.47, 22.63], [0.05, 9.78, 22.7], [0.09, 5.97, 24.95], [2.19, 7.2, 24.67], [5.98, 3.24, 7.33], [7.98, 4.36, 6.69], [3.99, 11.28, 8.76], [5.99, 1.41, 8.86], [5.99, 2.83, 10.86], [3.99, 4.25, 10.82], [3.99, 0.0, 12.83], [5.99, 1.41, 12.83], [5.99, 2.82, 14.83], [3.99, 4.23, 14.83], [3.99, 0.0, 16.82], [5.99, 1.41, 16.82], [5.99, 2.82, 18.82], [3.99, 4.23, 18.82], [4.0, 0.05, 20.8], [6.02, 1.43, 20.78], [6.04, 2.78, 22.83], [4.01, 4.15, 22.76], [3.8, 11.28, 24.83], [5.89, 1.21, 24.64], [5.98, 8.88, 7.33], [7.98, 10.0, 6.69], [3.99, 5.63, 8.76], [5.99, 7.05, 8.86], [5.99, 8.48, 10.86], [3.99, 9.9, 10.82], [3.99, 5.64, 12.83], [5.99, 7.06, 12.83], [5.99, 8.47, 14.83], [3.99, 9.88, 14.83], [3.99, 5.64, 16.82], [5.99, 7.06, 16.82], [5.99, 8.47, 18.82], [3.99, 9.88, 18.82], [4.01, 5.63, 20.79], [5.98, 7.07, 20.85], [5.97, 8.46, 22.91], [3.99, 9.93, 22.79], [4.19, 6.0, 24.21], [6.01, 7.25, 25.03], [1.89, 11.1, 46.32], [7.66, 9.84, 47.07], [6.28, 10.82, 44.8], [3.56, 9.92, 44.68], [2.26, 10.83, 42.55], [7.73, 9.79, 42.55], [6.24, 10.83, 40.38], [3.52, 9.94, 40.38], [2.26, 10.83, 38.21], [7.73, 9.79, 38.21], [6.24, 10.83, 36.04], [3.52, 9.94, 36.03], [2.26, 10.83, 33.86], [7.73, 9.79, 33.86], [6.3, 10.76, 31.63], [3.55, 9.93, 31.69], [2.32, 10.86, 29.5], [7.82, 9.71, 29.4], [6.02, 11.27, 27.96], [3.6, 10.03, 27.27], [4.55, 3.57, 46.32], [2.34, 2.32, 47.07], [0.96, 3.29, 44.8], [6.22, 2.39, 44.68], [4.92, 3.31, 42.55], [2.41, 2.26, 42.55], [0.91, 3.31, 40.38], [6.18, 2.41, 40.38], [4.92, 3.31, 38.21], [2.41, 2.26, 38.21], [0.91, 3.31, 36.04], [6.18, 2.41, 36.03], [4.92, 3.31, 33.86], [2.41, 2.26, 33.86], [0.93, 3.31, 31.67], [6.23, 2.36, 31.8], [5.03, 3.45, 29.75], [2.52, 2.22, 29.58], [0.89, 2.84, 27.4], [6.09, 2.69, 27.56], [7.21, 7.33, 46.32], [5.0, 6.08, 47.07], [3.62, 7.05, 44.8], [0.9, 6.15, 44.68], [7.58, 7.07, 42.55], [5.07, 6.02, 42.55], [3.57, 7.07, 40.38], [0.86, 6.17, 40.38], [7.58, 7.07, 38.21], [5.07, 6.02, 38.21], [3.57, 7.07, 36.04], [0.86, 6.17, 36.03], [7.58, 7.07, 33.86], [5.07, 6.02, 33.86], [3.55, 7.08, 31.7], [0.83, 6.17, 31.69], [7.47, 6.94, 29.5], [4.93, 6.14, 29.42], [3.23, 7.23, 27.34], [0.83, 5.72, 27.56]], "largest_force_eV_per_A": 0.02}, "run_times": ["structure search with the learned potential PET-MAD and D3 (140 atoms): 193 s on 16 vCPUs (Intel Xeon).", "r²SCAN+rVV10 potentials and edges of a bulk crystal in our DFT code, 2 runs (2 to 4 atoms): 5 s each on 16 vCPUs (AMD EPYC, Intel Xeon).", "HSE06 band edges of a bulk crystal in our DFT code, 2 runs (2 to 4 atoms): 6 to 8 s each on 16 vCPUs (AMD EPYC).", "r²SCAN+rVV10 relaxation of a slab in our DFT code, 5 runs (60 to 140 atoms): 32 to 452 s each on 16 vCPUs (AMD EPYC, Intel Xeon).", "r²SCAN+rVV10 single point of a slab in our DFT code, 5 runs (60 to 140 atoms): 38 to 335 s each on 16 vCPUs (AMD EPYC)."]}